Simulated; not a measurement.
{"formula": "Rb2LiPS4", "space_group": "P-1", "property": "band gap", "method": {"name": "HSE06, without phonons or spin–orbit coupling, but for the values that name the coupling", "program": "dft", "known_error": "In our tests on crystals other than halides to which it gave 4 to 6 eV, HSE06 missed 14 measured band gaps by 0.4 eV on average, nearly always too narrow, and 28 edges of absorption by as much, either way."}, "notes": ["Coordinates of k are in the reciprocal axes of the conventional cell."], "caution": "The crystal's structure or ground state is in some doubt; see the notes after the results.", "values": {"band_gap_eV": 4.07, "gap_type": "direct", "valence_top_at": "Γ", "conduction_bottom_at": "Γ", "least_direct_gap_eV": 4.07, "band_gap_with_spin_orbit_eV": 4.07}, "structure": {"cell": {"a": 6.482, "b": 6.881, "c": 10.441, "alpha": 72.65, "beta": 74.22, "gamma": 69.58}, "sites": [["Rb", "2i", 0.2261, 0.2651, 0.0945], ["Rb", "2i", 0.2684, 0.0037, 0.6987], ["Li", "2i", 0.1547, 0.5691, 0.5586], ["P", "2i", 0.3596, 0.6418, 0.2666], ["S", "2i", 0.2369, 0.8649, 0.3831], ["S", "2i", 0.2454, 0.7652, 0.0874], ["S", "2i", 0.2552, 0.377, 0.3762], ["S", "2i", 0.2956, 0.4516, 0.7678]], "relaxed_in": "r²SCAN+rVV10", "starting_structure": "a guess, made by putting other elements into another crystal's structure, and relaxing or resizing it with learned potentials"}, "ground_state": {"method": "r²SCAN+rVV10", "program": "dft", "energy_above_hull_meV_per_atom": 14, "band_gap_eV": 3.3, "magnetic_order": "none"}, "notes_on_the_results": {"notes": ["The valence bands are as high at a point near k = (0.06, −0.03, 0.18), to within 0.01 eV.", "Spin–orbit coupling doesn't change the gap in r²SCAN on this structure, and so is taken not to change HSE06's.", "The remaining notes are on the crystal's structure and ground state.", "The crystal lies 14 meV per atom above another structure of this formula, one from our own calculations in space group C2/c."]}, "run_times": {"this_property": ["HSE06 single point with band energies (16 atoms, 18 k-points, bands at 7 k-points): 13 s on 16 vCPUs (AMD EPYC).", "r²SCAN single point (16 atoms, 24 k-points): 11 s on 4 vCPUs (Intel Xeon).", "r²SCAN single point (16 atoms, 108 k-points): 8 s on 16 vCPUs (AMD EPYC).", "r²SCAN single point with band energies, 2 runs (16 atoms, 24 k-points): 7 s (bands at 31 k-points) and 18 s (bands at 107 k-points) on 16 vCPUs.", "r²SCAN+SOC single point with band energies (16 atoms, 24 k-points, with a search for the band edges over many further k-points): 18 s on 16 vCPUs (AMD EPYC).", "Together these used 18 vCPU-minutes.", "Of these, the runs added for a study of the band edges with spin–orbit coupling (methods run: r²SCAN, r²SCAN+SOC) used 14 vCPU-minutes.", "A calculation may also rest on runs that weren't added for it."]}}